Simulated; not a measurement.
{"formula": "BaCrCoP2", "space_group": "I-4m2", "property": "magnetocrystalline anisotropy and orbital moments", "method": {"name": "r²SCAN with spin–orbit coupling, in the projected form, by second variation, summed by tetrahedra", "program": "dft", "known_error": "On 20 ferromagnetic metals in our tests, given their measured structures and orders, it had the measured easy direction for 16 and the anisotropy constant within a factor of two for 10, but another order can reverse its sign. r²SCAN has no unique form for spins that can tilt. On 60 random magnets with small cells, in the DFT code but with smearing, older PAW data and coarser k-meshes, the spin–orbit part in its multicollinear form, which we trust less, differed from the projected form's by a median of 21%, and had the other sign for 6. In the projected form, second variation came within 10% of self-consistent runs for 56 of the 58 of those that had both."}, "notes": ["In the calculated order, spins are opposed in all of the Co–Cr pairs at 2.76 Å and in none of the Co–Co pairs at 3.91 Å. The real crystal's pattern can be another.", "The anisotropy is for 0 K, and includes the dipolar energy. We haven't tested the orbital moments against measurements.", "The remaining notes are on the crystal's structure and ground state.", "r²SCAN can give a metal moments that are too large, or that the real one lacks, and can choose the wrong order."], "caution": "The crystal's structure or ground state is in some doubt; see the notes after the results.", "values": {"anisotropy_constant_MJ_per_m3": -0.31, "anisotropy_energy_meV_per_magnetic_atom": -0.093, "easy_plane_at_right_angles_to": "c", "direction_is_clear_of_the_k_point_error": true, "spin_magnetisation_T": 0.13, "orbital_moments_μB": {"spins along c": {"Cr": 0.001, "Co": 0.059, "P": 0.002}, "spins along a": {"Cr": -0.006, "Co": 0.07, "P": 0.002}}}, "structure": {"cell": {"a": 3.908, "c": 12.622}, "sites": [["Ba", "2a", 0, 0, 0], ["Cr", "2c", 0, 0.5, 0.25], ["Co", "2d", 0, 0.5, 0.75], ["P", "4e", 0, 0, 0.3455]], "relaxed_in": "r²SCAN", "starting_structure": "a guess, made by putting other elements into another crystal's structure, and relaxing or resizing it with learned potentials"}, "ground_state": {"method": "r²SCAN", "program": "dft", "energy_above_hull_meV_per_atom": 0, "magnetic_order": "ferrimagnetic", "kind_of_order_is_decided_in_this_method": false}, "notes_on_the_results": {"notes": ["Spin–orbit coupling is added to the collinear state by second variation. In r²SCAN the spin moments within atomic spheres are Cr 2.40, Co −1.35, P −0.11 μB. The magnetic atoms are taken to be those of Cr and Co.", "The spins lie in the plane at right angles to c. Along c they cost 0.093 meV per magnetic atom more, so K = −0.309 MJ/m³, to within about 0.010 from the k-points and how they are summed.", "In meV per magnetic atom, the energy along a less that along c is made of −0.104 from spin–orbit coupling in second variation with smearing, −0.004 from removing the smearing and +0.015 from the dipolar fields between the atoms (without a sample's shape). Half the change in each element's spin–orbit energy is Ba −0.001, Cr +0.042, Co −0.144, P +0.004. That splits what two elements cause together equally between them, and would add up to the first part if second order were exact.", "Orbital moments are means over a site's atoms, projected on orthogonalised (Löwdin) atomic orbitals, in second variation, and positive where parallel to the atom's spin.", "The anisotropy field 2|K|/M would be 5.9 T, but no field, magnetic hardness or energy product is given as a value where μ₀M is under 0.2 T.", "The dipolar part is summed over the spin density of the run without spin–orbit coupling. It leaves out each atom's field on itself, taking an atom to be all the points that lie nearest to it. With touching spheres as the atoms, it would be +0.017 meV per magnetic atom, in place of +0.015.", "In its projected form, r²SCAN sees the spin density only along the direction that is being tested, so a tilt of the spins away from that direction has no exchange field.", "The finest k-mesh has 4,096 points. The directions' energies are summed on it by tetrahedra, which have no smearing but converge more slowly with the k-mesh. The density, the spin and orbital moments and the elements' shares have a Gaussian smearing of 0.1 eV. The PAW data and the cutoff, of 561 eV, are the defaults of the DFT code.", "The remaining notes are on the crystal's structure and ground state.", "The magnetic order is undecided, since the lowest states are too close to rank with confidence."]}, "run_times": {"this_property": ["r²SCAN single point (5 atoms, 512 k-points, spin-polarised): 24 s on 4 vCPUs (Intel Xeon).", "NumPy and SciPy, dipolar sum over the spin density: 3 s on 4 vCPUs (Intel Xeon).", "r²SCAN single point with force-theorem magnetic anisotropy, continued from the converged state, 2 runs (5 atoms, 512 k-points, spin-polarised): 46 s and 2.5 min (4,096-point k-mesh for the non-self-consistent bands) on 4 vCPUs (Intel Xeon).", "Together these used 15 vCPU-minutes."]}}